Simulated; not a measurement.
{"formula": "Ag2ZnGeTe4", "space_group": "I-42m", "property": "Bader charges", "method": {"name": "r²SCAN+rVV10, with Bader's analysis of the density", "program": "our DFT code", "known_error": "In our tests on over 100 crystals, our DFT code's and VASP's mean charges of an element differed by 0.01 e in the median, and by about 0.3 e at most, in perchlorates, where our DFT code's match a calculation with all the electrons."}, "notes": ["A Bader charge is not an oxidation state: in a salt it's usually smaller, and in an alloy it also counts how the atoms share the space.", "Our own script averages the atoms' charges, and gives any maximum of the density on a bond between two like atoms of a non-metal or metalloid to those atoms.", "Electrons between the atoms, as in an electride, count as an atom's unless the density has a maximum there.", "The values leave out spin–orbit coupling.", "The remaining notes are on the crystal's structure and ground state.", "r²SCAN+rVV10 puts Cu's and Ag's filled d levels too high, so such a compound's gap is typically 0.6 to 1.1 eV too narrow, and can close."], "values": {"mean_charges_e": {"Ag": 0.12, "Zn": 0.59, "Ge": 0.48, "Te": -0.33}, "mean_basin_volumes_Å3": {"Ag": 24.7, "Zn": 17.7, "Ge": 21.1, "Te": 38.1}}, "structure": {"cell": {"a": 6.111, "c": 12.88}, "sites": [["Ag", "4d", 0, 0.5, 0.25], ["Zn", "2a", 0, 0, 0], ["Ge", "2b", 0, 0, 0.5], ["Te", "8i", 0.2467, 0.2467, 0.3809]], "relaxed_in": "r²SCAN+rVV10", "starting_structure": "a guess, made by putting other elements into a known structure and scaling its cell"}, "ground_state": {"method": "r²SCAN+rVV10", "program": "our DFT code", "energy_above_hull_meV_per_atom": 30, "magnetic_order": "none"}, "notes_on_the_results": {"notes": ["The remaining notes are on the crystal's structure and ground state.", "Another structure of this formula, one built by analogy with a form of Ag₂ZnGeS₄, in space group I-4, lies 30 meV per atom below the crystal."]}, "run_times": {"this_property": ["Our DFT code, r²SCAN+rVV10 single point with Bader charges (8 atoms, 392 k-points): 49 s on 4 vCPUs (AMD EPYC)."]}}